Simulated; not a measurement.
{"film": "amorphous In–Ga–Zn oxide (In:Ga:Zn = 1:1:4)", "defect": "one H in an oxygen vacancy", "series": "Single H atoms in oxygen vacancies in amorphous In–Ga–Zn oxide (In:Ga:Zn = 1:1:4), from site to site", "method": "Plane-wave PAW DFT in our DFT code, at the one k-point (¼, ¼, ¼) and at the film's own fixed lattice. r²SCAN found the structures, with the middle of a smooth cutoff at 330 eV in the searches and then at 540 eV. HSE06, DD-PBE0 and HISS are single points at those structures, at 510 eV. DD-PBE0 has 1/ε∞ = 0.272 of exact exchange, by the film's calculated ε∞, and HISS is a double range-separated hybrid. An even number of electrons was relaxed without spin, and then tested for a lower magnetic state in r²SCAN, but in the hybrids only at saddles with a narrow gap. \"HSE06, relaxed\" is no single point, but has each structure converged again in HSE06. At each charge DFT relaxed starting structures about the site, and for a full shell that stayed there a learned potential proposed more. The lowest form at the site was taken, which needn't be the lowest in the cell. Where hops were searched, it then settled, step by step, into any lower minimum that it reaches with its electrons kept, either over less than 0.2 eV or, if that minimum is no hop away, by a way no higher than its lowest hop. Values are for the settled form unless they say otherwise. Only forms with the H on metal were searched, and a hydroxyl beside trapped electrons may lie lower. Further electrons count as the defect's if a metal within 4.2 Å of the H has a good share of them, so their trap may be a new bond beside it. Some starts at −1 moved metals or an O by 1 to 3 Å to make room for one, and how fast such a form arises is unknown. The learned potential followed up only the first round of those starts, and only where that gave a new or lower form. A hop moves an O or H by over 1.5 Å to another site, or changes what an H is bonded to. It keeps any trapped electrons at every minimum and saddle on its way, and in r²SCAN has a barrier back of at least 0.15 eV. Its barrier is r²SCAN's highest saddle over the start, with no zero-point energy or correction for images. Where it has several, those within 0.1 eV of that one were tested too, and some lower ones, as where its prefactor is large. Its rate adds the waiting time over any of them that lengthens the wait by a quarter or more in some method. An untested one may still be the slowest. A rate is along that one way, and counts no time in any minimum but the start. A hop's end may fall further. A single hop may be undone, so these aren't the activation energies of diffusion. Climbing-image nudged elastic bands (NEBs) ran towards the likeliest neighbouring minima. A saddle was sought at each hump, and any that converged was relaxed down both sides, until saddles, or NEBs with no hump, joined the two ends, or a few rounds had run. The lowest hops found are given, with each sort of end in turn. Rates are from harmonic transition-state theory with quantum modes and no thermal expansion, times Skodje and Truhlar's tunnelling factor for a parabolic barrier. A prefactor is one saddle's rate divided by exp(−barrier/kT), so it includes the zero-point energy, which the barrier leaves out. Every method's rate has r²SCAN's prefactor, in which any other mode within 15 cm⁻¹ of zero counts as 15. The modes are the whole cell's, at the lower cutoff. Structures and charges are r²SCAN's. In, Ga and Zn count as bonded to O within 2.65, 2.35 and 2.5 Å, and to H within 2.45, 2.2 and 2.25. A bond to O is broken or made if it passes that by 0.15 Å on both sides. Coordinates are in Å from the O, the vacant site, the H or the middle of two H.", "film's_making": "The film is modelled by 6 cubic, periodic and stoichiometric cells of 156 atoms, with no surface and no hydrogen of their own. A learned potential cooled each from a melt, at 10 K/ps from 1,900 to 700 K, at no pressure. 2 more of this film's cells were dropped for beginning to crystallise. r²SCAN relaxed the cells to zero pressure, though a cube keeps a shear stress of about 1 GPa, and aged them: it put a vacancy (neutral, and +2) or a proton at each O, or a hydride beside each metal atom, relaxed, undid that and relaxed again, and kept any form that was over 0.04 eV lower with no O–O or metal–metal bond. A wider search can still find lower ones. A sputtered or ALD film isn't made so, and its structure may differ.", "known_errors": "At 34 sites r²SCAN's search was repeated with twice the effort and another seed. Of their 50 lowest barriers, 37 stayed within 0.05 eV. The rest moved by a median of 24%, and three several-fold, mostly as the defect began in another form. At the full cutoff and with opposite finite differences, 12 hops' r²SCAN prefactors moved by 0.08 of a decade (root mean square; 20%), but the harmonic approximation itself wasn't tested. Converged again in cells eight times as large, in r²SCAN at the lower cutoff, 61 barriers moved by 0.10 eV (root mean square; 12% of their mean), and most where the defect rearranges the film widely. Nine more had saddles whose filled level lay over r²SCAN's conduction edge or within 0.3 eV of it, and at least four of those ionised. Even with their electrons kept at the defect, the nine fell by 25% on average (17% in HSE06 at those structures), and two by over 75%. At the same structures, 31 r²SCAN barriers differed in VASP by 0.05 eV (root mean square; 6%). Against the RPA at the same structures, 36 barriers of defects with H were on average 12% lower in r²SCAN, and 7 to 8% in HSE06 and DD-PBE0, while HISS's scattered by 12%. For 24 of bare vacancies, the root mean square difference was 5% in HSE06 and DD-PBE0, 10% in r²SCAN and 14% in HISS.", "lab_check": "We found no measured barrier or rate that is known to be this defect's, so these values are unchecked. Models of films' anneals and transistors' drift that were built on like calculations have missed their tests against measurements.", "cell": {"atoms": "In12 Ga12 Zn48 O84", "side_Å": 12.55, "film's_density_g/cm³": 5.7}, "site": "cell 5, site 107 (InGaZn2), an O that was chosen at random, apart from its cell's others", "charges": [{"charge": "+1", "start": {"vacant_O_site_in_the_perfect_film": {"its_metals_(and_how_many_O_each_has)": "Ga at 1.84 Å (4 O), Zn at 1.99 Å (4 O), In at 2.18 Å (5 O), Zn at 2.25 Å (5 O)", "Bader_charge_e": -1.3, "electron's_potential_energy_over_the_mean_at_O_eV": -0.24}, "hydrogen_is": "H on metal", "hydrogen": [{"nearest_O_Å": 2.802, "its_metals": "Ga at 1.64 Å (3 O), Zn at 1.83 Å (3 O)", "Bader_charge_e": -0.46}]}, "search": "36 relaxations at neighbouring places, 25 NEBs and 27 saddles", "hops": [{"hop": "from H on metal to a hydroxyl", "saddles_on_the_way": 1, "H_moves_Å": [2.28], "film's_change": {"furthest_move": "Zn by 0.32 Å"}, "saddle": {"its_unstable_mode_moves_most": "H", "hydrogen": [{"nearest_O_Å": 1.415, "next_O_Å": 2.46, "between_those_O_Å": 2.8, "nearest_O's_metals": "Ga at 1.86 Å (4 O), Zn at 1.94 Å (4 O), In at 2.15 Å (6 O)", "its_metals": "Zn at 1.81 Å (3 O), Ga at 1.91 Å (3 O)", "Bader_charge_e": -0.01}], "atoms_within_3.5_Å_of_the_moving_H_xyz": "H 0.00 0.00 0.00; O -1.27 -0.27 0.56; Zn 1.53 -0.46 0.86; Ga 0.82 1.43 -0.97; Ga -2.05 0.38 -0.99; O -1.01 1.87 -1.23; O 0.68 0.55 2.30; O 0.66 -2.40 0.97; Zn -1.37 -2.17 0.91; O -1.56 -0.84 -2.23; In -1.49 0.67 2.49; O 1.61 2.66 0.23; In 0.23 -1.80 -2.65; Zn 0.89 2.56 2.04; O -1.14 2.74 1.83", "imaginary_wavenumber_cm⁻¹": 1267}, "end": {"hydrogen_is": "a hydroxyl", "hydrogen": [{"nearest_O_Å": 0.98, "next_O_Å": 1.93, "between_those_O_Å": 2.66, "nearest_O's_metals": "Ga at 1.91 Å (4 O), Zn at 1.99 Å (4 O), In at 2.19 Å (5 O)", "Bader_charge_e": 0.57}], "trapped_electrons": {"of_the_highest_filled_level": "Ga with 3 O has 18% (and gains 0.74 e), Zn with 3 O has 13% (and gains 0.37 e)", "closest_of_those_metals": "Ga–Zn at 2.54 Å, against 3.07 in the perfect film"}}, "end_over_the_start_eV": {"r²SCAN": 0.63, "HSE06": 0.64, "DD-PBE0": 0.68, "HISS": 0.91, "HSE06, relaxed": 0.63}, "barrier_eV": {"r²SCAN": 1.39, "HSE06": 1.51, "DD-PBE0": 1.56, "HISS": 1.84, "HSE06, relaxed": 1.51}, "barrier's_range_across_methods": {"eV": 0.45, "percent_of_their_mean": 29}, "zero-point_change_eV": -0.1, "rates": {"100 °C": {"prefactor_THz": 1300.0, "log10_of_the_rate_per_second": {"r²SCAN": -3.6, "HSE06": -5.3, "DD-PBE0": -5.9, "HISS": -9.7, "HSE06, relaxed": -5.3}, "range_in_decades": 6.1, "H's_rate_over_D's": 3.7}, "250 °C": {"prefactor_THz": 390.0, "log10_of_the_rate_per_second": {"r²SCAN": 1.2, "HSE06": 0.0, "DD-PBE0": -0.4, "HISS": -3.1, "HSE06, relaxed": 0.0}, "range_in_decades": 4.3, "H's_rate_over_D's": 2.1}, "400 °C": {"prefactor_THz": 250.0, "log10_of_the_rate_per_second": {"r²SCAN": 4.0, "HSE06": 3.1, "DD-PBE0": 2.7, "HISS": 0.7, "HSE06, relaxed": 3.1}, "range_in_decades": 3.4, "H's_rate_over_D's": 1.8}}}, {"hop": "from H on metal to a hydroxyl", "saddles_on_the_way": 1, "H_moves_Å": [2.82], "film's_change": {"furthest_move": "Zn by 0.75 Å", "move_over_0.5_Å": "1 Zn", "bonds_broken": "1 Zn–O", "bonds_made": "1 Zn–O"}, "saddle": {"its_unstable_mode_moves_most": "H", "hydrogen": [{"nearest_O_Å": 1.369, "next_O_Å": 2.81, "between_those_O_Å": 3.25, "nearest_O's_metals": "Zn at 1.94 Å (4 O), Zn at 1.98 Å (4 O), Zn at 2.30 Å (4 O), In at 2.61 Å (5 O)", "its_metals": "Zn at 1.75 Å (4 O), Ga at 1.98 Å (3 O), Zn at 2.21 Å (4 O)", "Bader_charge_e": 0.03}], "atoms_within_3.5_Å_of_the_moving_H_xyz": "H 0.00 0.00 0.00; O 0.81 -1.00 0.48; Zn -1.33 -0.37 1.08; Ga -0.94 1.59 -0.71; Zn 1.70 -0.71 -1.22; O 1.91 1.13 -1.72; O -0.34 2.93 0.48; O 0.12 -2.25 -2.00; O -1.59 -2.33 1.18; O -1.44 0.81 2.59; Zn 1.51 -2.27 1.82; In -0.31 -3.26 -0.17; O -0.71 2.24 -2.50", "imaginary_wavenumber_cm⁻¹": 1373}, "end": {"hydrogen_is": "a hydroxyl", "hydrogen": [{"nearest_O_Å": 0.974, "next_O_Å": 2.15, "between_those_O_Å": 2.95, "nearest_O's_metals": "Zn at 1.99 Å (4 O), Zn at 2.03 Å (4 O), Zn at 2.27 Å (4 O)", "Bader_charge_e": 0.6}], "trapped_electrons": {"of_the_highest_filled_level": "Ga with 3 O has 15% (and gains 0.65 e), Zn with 4 O has 13% (and gains 0.34 e), In with 4 O has 7% (and gains 0.24 e)", "closest_of_those_metals": "Ga–Zn at 2.53 Å, against 3.07 in the perfect film"}}, "end_over_the_start_eV": {"r²SCAN": -0.24, "HSE06": -0.22, "DD-PBE0": -0.19, "HISS": 0.06, "HSE06, relaxed": -0.22}, "barrier_eV": {"r²SCAN": 1.43, "HSE06": 1.47, "DD-PBE0": 1.5, "HISS": 1.68, "HSE06, relaxed": 1.48}, "barrier's_range_across_methods": {"eV": 0.25, "percent_of_their_mean": 17}, "zero-point_change_eV": -0.07, "rates": {"100 °C": {"prefactor_THz": 440.0, "log10_of_the_rate_per_second": {"r²SCAN": -4.6, "HSE06": -5.2, "DD-PBE0": -5.6, "HISS": -8.0, "HSE06, relaxed": -5.3}, "range_in_decades": 3.4, "H's_rate_over_D's": 5.3}, "250 °C": {"prefactor_THz": 110.0, "log10_of_the_rate_per_second": {"r²SCAN": 0.3, "HSE06": -0.1, "DD-PBE0": -0.4, "HISS": -2.1, "HSE06, relaxed": -0.2}, "range_in_decades": 2.4, "H's_rate_over_D's": 2.4}, "400 °C": {"prefactor_THz": 69.0, "log10_of_the_rate_per_second": {"r²SCAN": 3.2, "HSE06": 2.8, "DD-PBE0": 2.6, "HISS": 1.3, "HSE06, relaxed": 2.8}, "range_in_decades": 1.9, "H's_rate_over_D's": 1.9}}}, {"hop": "H moves among the metals", "saddles_on_the_way": 3, "H_moves_Å": [3.95], "film's_change": {"furthest_move": "Ga by 1.34 Å", "move_over_0.5_Å": "1 Ga, 6 O, 5 Zn and 1 In", "bonds_broken": "1 In–O and 5 Zn–O", "bonds_made": "2 In–O, 1 Ga–O and 5 Zn–O"}, "saddle": {"its_unstable_mode_moves_most": "H", "hydrogen": [{"nearest_O_Å": 2.488, "its_metals": "Zn at 1.93 Å (4 O), In at 2.15 Å (4 O)", "Bader_charge_e": -0.48}], "atoms_within_3.5_Å_of_the_moving_H_xyz": "H 0.00 0.00 0.00; Zn 0.28 -0.98 1.64; In 0.31 2.04 0.60; O 0.98 0.81 2.14; Zn 0.10 1.36 -2.48; O -1.73 2.37 0.69; O -2.59 -0.94 -1.34; O -1.11 -2.74 0.88; O 0.67 2.78 -1.37; O 1.79 -2.44 1.13; Zn 2.80 0.53 1.78; Zn -2.58 1.13 -2.07; O -1.26 0.26 -3.25", "imaginary_wavenumber_cm⁻¹": 180}, "end": {"hydrogen_is": "H on metal", "hydrogen": [{"nearest_O_Å": 2.599, "its_metals": "Zn at 1.61 Å (3 O), In at 2.16 Å (4 O)", "Bader_charge_e": -0.42}]}, "end_over_the_start_eV": {"r²SCAN": 1.16, "HSE06": 1.19, "DD-PBE0": 1.19, "HISS": 1.26, "HSE06, relaxed": 1.19}, "barrier_eV": {"r²SCAN": 1.95, "HSE06": 2.02, "DD-PBE0": 2.03, "HISS": 2.21, "HSE06, relaxed": 2.02}, "barrier's_range_across_methods": {"eV": 0.25, "percent_of_their_mean": 12}, "zero-point_change_eV": -0.08, "rates": {"100 °C": {"prefactor_THz": 110.0, "log10_of_the_rate_per_second": {"r²SCAN": -12.4, "HSE06": -13.2, "DD-PBE0": -13.5, "HISS": -15.8, "HSE06, relaxed": -13.3}, "range_in_decades": 3.4, "H's_rate_over_D's": 1.9}, "250 °C": {"prefactor_THz": 62.0, "log10_of_the_rate_per_second": {"r²SCAN": -5.0, "HSE06": -5.6, "DD-PBE0": -5.8, "HISS": -7.5, "HSE06, relaxed": -5.7}, "range_in_decades": 2.4, "H's_rate_over_D's": 1.5}, "400 °C": {"prefactor_THz": 48.0, "log10_of_the_rate_per_second": {"r²SCAN": -0.9, "HSE06": -1.4, "DD-PBE0": -1.5, "HISS": -2.8, "HSE06, relaxed": -1.4}, "range_in_decades": 1.9, "H's_rate_over_D's": 1.4}}}]}], "note_on_the_runs": "A run of rough relaxations has up to four, with the time of all and the steps of the longest.", "run_times": ["rough r²SCAN relaxations of a search, in our DFT code, 9 runs (156 atoms): 290 to 500 s each on 8 vCPUs (AMD EPYC, Intel Xeon).", "rough r²SCAN bands, with their saddles and descents, in our DFT code, 25 runs (156 atoms): 135 to 2,195 s each on 8 vCPUs (AMD EPYC, Intel Xeon).", "r²SCAN saddle search and single point, in our DFT code, 3 runs (156 atoms): 250 to 306 s each on 8 vCPUs (AMD EPYC, Intel Xeon).", "single points in HSE06, DD-PBE0, HISS, with the search for lower states, in our DFT code, 6 runs (156 atoms): 35 to 54 s each on one H200.", "HSE06 saddle search and single point, in our DFT code, 3 runs (156 atoms): 23 to 25 s each on one H200.", "r²SCAN relaxation and single point, in our DFT code, 3 runs (156 atoms): 215 to 296 s each on 8 vCPUs (AMD EPYC).", "HSE06 relaxation and single point, in our DFT code, 3 runs (156 atoms): 23 to 44 s each on one H200.", "the whole cell's rough r²SCAN force constants, by finite differences, in our DFT code, 4 runs (156 atoms): 150 to 171 s each on one H200."]}